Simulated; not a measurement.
{"reaction": "AlH(CH3CH(CH3)O)(CH3) + BH3 → AlH2(CH3CH(CH3)O) + BH2CH3", "what": "Exchange of ligands in the gas: CH3 on Al changes places with H on the B of BH3.", "abbreviations": {"CH3CH(CH3)O": "isopropoxide"}, "about": "One reaction of two uncharged molecules in the gas. The first is a precursor for atomic layer or chemical vapour deposition, a fragment of one or the product of its earlier exchanges, and the other a co-reactant, etchant, by-product or radical that it may meet. Such reactions run where doses overlap, and are only analogues of those on a surface. The reaction was listed by rule, so the same pair may react faster in another way, and its molecules may never have been made. Each is taken as a monomer, though some, such as BH3 and many of Al's, dimerise. Formulas show which atoms are joined, and no multiple bonds.", "method": {"program": "PySCF 2.15.1, in Gaussian basis sets with density fitting. Elements beyond Kr have scalar-relativistic core potentials, and lighter ones no relativity.", "search": "The learned potential OrbMol-v2 searched each molecule's shapes, conformers and spins. It sought the path from random guesses with the bonds half made, and by drawing the free molecules together, and followed each saddle down on both sides. Isomers of one complex are taken to interconvert freely.", "structures": "The lowest few forms of each molecule and the lowest path's saddles were relaxed in ωB97X-D3(BJ), in def2-TZVP with def2-SVP on C and H. So were that path's intermediates, and the reactants' complex and the deepest one where the potential binds them by over 34 kJ/mol, in one whole spin. That functional also gave the harmonic vibrations (by finite differences), the dipoles, the Mayer bond orders and the Hirshfeld charges, whose free atoms are spherical, spin-restricted Hartree–Fock ones.", "energies": "Single points on those structures in def2-TZVPD, with no counterpoise correction. ωB97M-V is the main method, and each molecule has the spin that is lowest in it. Open shells are unrestricted, and so is a singlet saddle, pair's complex or molecule with a partly filled d shell, where ωB97X-D3(BJ) finds that lower. Those states were tested for stability only in that functional, from which the others start. The d⁰ molecules of Cr, Ru and Os were tested too, unless a doubt says otherwise, but are taken as open shells only where all four functionals prefer that by 8 kJ/mol or more, since exact exchange favours it. Other singlet molecules are restricted and untested. r²SCAN has no exact exchange, and usually puts barriers too low. Spin–orbit coupling is left out, but for the levels of free O, OH and halogen atoms, which are from separate first-order PBE0 runs in our DFT code.", "CCSD(T)": "On restricted Hartree–Fock orbitals with a frozen core, in def2-TZVPP, plus MP2's change on going to def2-QZVPP. It isn't extrapolated to a complete basis. Transition metals' outer s and p shells, and the d shells of Ga to Br and In to I, are correlated in these valence bases with no counterpoise correction, which overbinds their saddles and complexes (by up to 26 kJ/mol, or 39%, in a few tests in MP2).", "thermal_terms": "Ideal gases at 1 bar, of rigid rotors with unscaled harmonic vibrations, each in one conformer. The entropy of modes under about 100 cm⁻¹ is damped by Grimme's formula. All the methods share these terms.", "rates": "Transition-state theory from the free reactants over each saddle, with Eckart's tunnelling. That is in series with their meeting, as hard spheres 5 Å across, and with the products' parting, by detailed balance with such a meeting (or for a single product, with its falling apart at kT/h). They're forward rates, in the limit of high pressure, with any complex in a steady state. An error of 10 kJ/mol changes one eightfold at 300 °C. The shared entropies' error can be tenfold too, and isn't in the spread."}, "known_errors": ["Against measurements on small molecules, ωB97M-V missed three of our five marks. Its reaction enthalpies are off by 7 kJ/mol on average (8%) in 27 cases with no transition metal, which passed, and by 20 (24%) in 14 with one, which missed. Its 16 rates of abstraction are off threefold on average, which passed. Its 12 other rates are off twentyfold, and their changes between like cases by 106%, which missed. The worst are its only two of transition metals: Ti(NMe2)4 with NH3 is ten million times too slow, for no known reason, and Fe(CO)4 with H2, which changes spin, 20,000 times too fast. Its 20 activation energies are off by 7 kJ/mol (42%), which missed. In that order CCSD(T), which lacks that Ti case, is off by 6%, 16%, elevenfold, eightfold and 21%. Four more cases have no calculated rate. Nearly all the rates are of silanes and germanes, and none is of Mo, W, Ru, Rh or Ir, nor of an exchange between centres, a silylation, an addition to an oxo or a transfer of O.", "In 47 random cases with a rate, most of them small, a separate search from other random starts gave one over ten times higher in 1 (2%), by 300,000 times, and over ten times lower in 2.", "DFT refines only the potential's lowest saddle for a stage, unless that fails. "], "molecules": {"AlH(CH3CH(CH3)O)(CH3)": {"spin": "singlet", "reacting_bonds": ["Al–C 1.94 Å, order 1.09"], "charges_e": ["Al +0.58"], "dipole_D": 0.26, "symmetry_number": 1}, "BH3": {"spin": "singlet", "reacting_bonds": ["B–H 1.20 Å, order 0.98"], "charges_e": ["B +0.18"], "dipole_D": 0.0, "symmetry_number": 6}, "AlH2(CH3CH(CH3)O)": {"spin": "singlet", "reacting_bonds": ["Al–H 1.58 Å, order 0.96"], "charges_e": ["Al +0.55"], "dipole_D": 1.07, "symmetry_number": 1}, "BH2CH3": {"spin": "singlet", "reacting_bonds": ["B–C 1.56 Å, order 1.16"], "charges_e": ["B +0.18"], "dipole_D": 0.71, "symmetry_number": 1}}, "reaction_enthalpy_at_298_K_kJ_mol": {"ωB97M-V": -8.7, "PW6B95-D3(BJ)": -10.2, "PBE0-D3(BJ)": -11.4, "r²SCAN-D4": -10.0, "CCSD(T)": -6.1, "range": "5.3 kJ/mol, 57% of their mean size", "signs": "agree"}, "of_which_zero_point_kJ_mol": 2.0, "reaction_entropy_at_298_K_J_mol_K": 18.3, "ωB97M-V_reaction_free_energy_at_1_bar_kJ_mol": {"100 °C": -16.1, "200 °C": -18.8, "300 °C": -21.6, "400 °C": -24.5}, "paths": [{"whole_spin": "singlet", "tries": 112, "path": "The lowest found. A lower one may exist.", "stages": [{"no_barrier": "On the potential the free reactants can fall together into an intermediate with both the old and the new bonds with no barrier. ωB97X-D3(BJ) single points at 24 places on that approach, from +4 to -143 kJ/mol over those molecules in their lowest spins, show none over 4 kJ/mol, though one between two of them wouldn't show, and that functional and basis tend to bind more than ωB97M-V does."}, {"no_barrier": "On the potential the free products can fall together into an intermediate with both the old and the new bonds with no barrier. ωB97X-D3(BJ) single points at 21 places on that approach, from +3 to -131 kJ/mol over those molecules in their lowest spins, show none over 4 kJ/mol, though one between two of them wouldn't show, and that functional and basis tend to bind more than ωB97M-V does."}], "lowest_complexes_found": [{"what": "the reactants' complex", "enthalpy_over_the_free_reactants_at_298_K_kJ_mol": {"ωB97M-V": -161.6, "PW6B95-D3(BJ)": -173.1, "PBE0-D3(BJ)": -180.4, "r²SCAN-D4": -181.0, "range": "19.4 kJ/mol, 11% of their mean size", "signs": "agree"}, "entropy_at_298_K_J_mol_K": -143.5, "parting": ["Al–C 1.93 Å, order 1.16", "B–H 1.28 Å, order 0.55"], "forming": ["Al–H 1.77 Å, order 0.40", "B–C 3.56 Å, order 0.00"], "other_bonds_between_the_two": ["Al–B 2.17 Å, order 0.37", "H–B 1.28 Å, order 0.55"], "charge_on_the_first_reactants_atoms_e": 0.21}, {"what": "an intermediate with both the old and the new bonds", "enthalpy_over_the_free_reactants_at_298_K_kJ_mol": {"ωB97M-V": -118.9, "PW6B95-D3(BJ)": -131.5, "PBE0-D3(BJ)": -138.5, "r²SCAN-D4": -136.6, "range": "19.6 kJ/mol, 15% of their mean size", "signs": "agree"}, "entropy_at_298_K_J_mol_K": -166.2, "parting": ["Al–C 2.16 Å, order 0.43", "B–H 1.29 Å, order 0.52"], "forming": ["Al–H 1.73 Å, order 0.43", "B–C 1.70 Å, order 0.82"], "other_bonds_between_the_two": ["Al–B 2.16 Å, order 0.39"], "charge_on_the_first_reactants_atoms_e": 0.21}]}], "rates": {"no_saddle": "The methods enter only by the reaction's free energy, so their agreement says nothing of the rate's error.", "°C": [100, 200, 300, 400], "log10_rate_constant_cm3_per_molecule_and_s": {"ωB97M-V": [-9.2, -9.2, -9.1, -9.1], "PW6B95-D3(BJ)": [-9.2, -9.2, -9.1, -9.1], "PBE0-D3(BJ)": [-9.2, -9.1, -9.1, -9.1], "r²SCAN-D4": [-9.2, -9.2, -9.1, -9.1], "CCSD(T)": [-9.2, -9.2, -9.1, -9.1], "range": [0.0, 0.1, 0.0, 0.0]}, "ωB97M-V_log10_chance_per_collision": [0.0, 0.0, 0.0, 0.0], "ωB97M-V_limited_at_300_°C_by": "the reactants' meeting, so this is only a ceiling, and the need to line up can make the real rate far lower"}, "doubts": ["Some of these results are doubtful; see the notes after them."], "notes_on_the_results": {"doubts": ["At 100 °C and 1 bar a complex's free energy in ωB97M-V is 92 kJ/mol under both the free reactants' and the products'. So once collisions have cooled it the pair can be held there, and the products may come far more slowly than this rate, which counts only free reactants."]}, "run_times": ["search over shapes, conformers and spins, with the learned potential OrbMol-v2, 4 runs (4 to 17 atoms): 12 to 61 s each on 4 vCPUs (AMD EPYC, Intel Xeon).", "ωB97X-D3(BJ) relaxations and vibrations, and single points in four functionals, in PySCF, 2 runs (14 to 17 atoms): 294 to 554 s each on 8 vCPUs (AMD EPYC).", "ωB97X-D3(BJ) relaxations and vibrations, and single points in four functionals, in PySCF, 2 runs (4 to 7 atoms): 14 to 70 s each on 4 vCPUs (AMD EPYC, Intel Xeon).", "search for a reaction's path, with the learned potential OrbMol-v2 (21 atoms): 645 s on 16 vCPUs (AMD EPYC).", "ωB97X-D3(BJ) single points along a path, in PySCF, 2 runs (21 atoms): 183 to 196 s each on 8 vCPUs (AMD EPYC).", "ωB97X-D3(BJ) relaxation of a complex, its vibrations, and single points in four functionals, in PySCF, 2 runs (21 atoms): 760 to 1,051 s each on 8 vCPUs (AMD EPYC).", "CCSD(T) in a triple-zeta basis, and MP2 in that and a quadruple-zeta one, in PySCF (17 atoms): 1,003 s on 16 vCPUs (AMD EPYC).", "CCSD(T) in a triple-zeta basis, and MP2 in that and a quadruple-zeta one, in PySCF, 2 runs (4 to 7 atoms): 5 to 24 s each on 4 vCPUs (AMD EPYC).", "CCSD(T) in a triple-zeta basis, and MP2 in that and a quadruple-zeta one, in PySCF (14 atoms): 647 s on 8 vCPUs (Intel Xeon)."]}